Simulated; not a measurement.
{"formula": "CaMn4In8", "space_group": "I4/mmm", "property": "Bader charges", "method": {"name": "r²SCAN, with Bader's analysis of the density", "program": "our DFT code", "known_error": "In our tests on over 100 crystals, our DFT code's and VASP's mean charges of an element differed by 0.01 e in the median, and by about 0.3 e at most, in perchlorates, where our DFT code's match a calculation with all the electrons."}, "notes": ["A Bader charge is not an oxidation state: in a salt it's usually smaller, and in an alloy it also counts how the atoms share the space.", "Our own script averages the atoms' charges, and gives any maximum of the density on a bond between two like atoms of a non-metal or metalloid to those atoms.", "Electrons between the atoms, as in an electride, count as an atom's unless the density has a maximum there.", "The remaining notes are on the crystal's structure and ground state.", "A non-collinear magnetic order, of which none was calculated, may be lower.", "r²SCAN can give a metal moments that are too large, or that the real one lacks, and can choose the wrong order."], "caution": "The crystal's structure or ground state is in some doubt; see the notes after the results.", "structure": {"cell": {"a": 9.769, "c": 5.875}, "sites": [["Ca", "2a", 0, 0, 0], ["Mn", "8f", 0.25, 0.25, 0.25], ["In", "8i", 0.3303, 0, 0], ["In", "8j", 0.2739, 0.5, 0]], "relaxed_in": "r²SCAN", "starting_structure": "a guess, made by putting other elements into a known structure and scaling its cell"}, "values": {"mean_charges_e": {"Ca": 1.36, "Mn": 0.29, "In": -0.31}, "mean_basin_volumes_Å3": {"Ca": 15.5, "Mn": 15.9, "In": 25.2}}, "ground_state": {"method": "r²SCAN", "program": "our DFT code", "energy_above_hull_meV_per_atom": 30, "magnetic_order": "ferromagnetic", "kind_of_order_is_decided_in_this_method": false}, "notes_on_the_results": {"notes": ["The remaining notes are on the crystal's structure and ground state.", "The magnetic order is undecided, since the lowest states are too close to rank with confidence."]}, "run_times": {"this_property": ["Our DFT code, r²SCAN single point with Bader charges (13 atoms, 360 k-points, spin-polarised): 47 s on 16 vCPUs (Intel Xeon)."]}}